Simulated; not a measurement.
{"series": "Selective deposition: Ru(EtCp)₂ [bis(ethylcyclopentadienyl)ruthenium] on a layer of each inhibitor on Cu₂O(100) with 5.6 bridging OH per nm² (a model of copper's native oxide)", "what_changes": "the inhibitor", "about": "These values are gathered from the members' own records, and the series may have further members that aren't given here. A pair of members is compared in the methods that have both. The methods disagree on it if two put it in opposite orders, each by more than any stated margin, and it's otherwise too close to tell if one is within that margin. Signs are counted likewise. A percentage is null where the mean size is within the margin. Agreement between methods doesn't show that they're right.", "quantities": [{"quantity": "the whole precursor's adsorption energy on the full layer, in eV", "methods_and_checks": ["Plane-wave PAW DFT on slabs in the DFT code. Learned potentials proposed the structures, r²SCAN+rVV10 converged them, and any other method is a single point on those. Energies have no zero-point terms. Each member has the fastest of its searched reactions, by transition-state theory at 250 °C and 10 Pa, so the sort can change along the series. A product can fall back until its by-product leaves, or until a further step uses it up, which is assumed to take a second. An H atom that splits off an arriving molecule on a metal is assumed not to return. The layer is one packing in a small periodic cell, on an ideal slab, and a missing molecule repeats in every cell. A real layer has a range of gaps, and boundaries and dirt, and can spread aside to make room. A co-reactant can also change it, as by hydrolysing a silane's remaining ligands. So these numbers don't say whether a real film grows. No barrier in a layer has been checked against a measurement. Forty cases on layers were searched again, from another seed and with twice the effort. In r²SCAN+rVV10, 76 bound states moved by 0.06 eV on average (5% of the binding), and three were lower by 0.2 to 0.9 eV. 126 reactions' tops moved by 0.15 eV (13% of their mean distance from the gas's level): 12 were lower by 0.2 to 1.3 eV, and 14 higher by 0.2 to 1.0. So the fastest rate at 250 °C moved over a hundredfold on 17 of 75 faces. Both searches share their potentials and their rules for sites, and can miss the same path. These are calculated steps on ideal slabs, and no forecast of whether or where a film grows, even where the methods agree. A rule that we built on such steps called 22 of 50 published cases of selective deposition rightly (44%), where always saying “no selectivity” gets 25."], "members": [{"member": "AcOH [acetic acid]", "r²SCAN+rVV10": -0.64, "rev-vdW-DF2": -0.55, "optB88-vdW": -0.81}, {"member": "Hacac [acetylacetone (enol)]", "r²SCAN+rVV10": -0.64, "rev-vdW-DF2": -0.55, "optB88-vdW": -0.83, "HSE06-D3(BJ)": -0.69}, {"member": "SiMe₂(NMe₂)₂ [bis(dimethylamino)dimethylsilane]", "r²SCAN+rVV10": -0.86, "rev-vdW-DF2": -0.69, "optB88-vdW": -1.01, "HSE06-D3(BJ)": -0.93}, {"member": "SiMe₃(NMe₂) [(dimethylamino)trimethylsilane]", "r²SCAN+rVV10": -0.68, "rev-vdW-DF2": -0.63, "optB88-vdW": -0.91, "HSE06-D3(BJ)": -0.76}, {"member": "hexyne [3-hexyne]", "r²SCAN+rVV10": -0.77, "rev-vdW-DF2": -0.63, "optB88-vdW": -0.94, "HSE06-D3(BJ)": -0.75}]}, {"quantity": "the energy of the fastest reaction's top on the full layer, from the reactants, in eV"}, {"quantity": "the whole precursor's adsorption energy on the layer with one molecule missing, in eV", "methods_and_checks": ["Plane-wave PAW DFT on slabs in the DFT code. Learned potentials proposed the structures, r²SCAN+rVV10 converged them, and any other method is a single point on those. Energies have no zero-point terms. Each member has the fastest of its searched reactions, by transition-state theory at 250 °C and 10 Pa, so the sort can change along the series. A product can fall back until its by-product leaves, or until a further step uses it up, which is assumed to take a second. An H atom that splits off an arriving molecule on a metal is assumed not to return. The layer is one packing in a small periodic cell, on an ideal slab, and a missing molecule repeats in every cell. A real layer has a range of gaps, and boundaries and dirt, and can spread aside to make room. A co-reactant can also change it, as by hydrolysing a silane's remaining ligands. So these numbers don't say whether a real film grows. No barrier in a layer has been checked against a measurement. Forty cases on layers were searched again, from another seed and with twice the effort. In r²SCAN+rVV10, 76 bound states moved by 0.06 eV on average (5% of the binding), and three were lower by 0.2 to 0.9 eV. 126 reactions' tops moved by 0.15 eV (13% of their mean distance from the gas's level): 12 were lower by 0.2 to 1.3 eV, and 14 higher by 0.2 to 1.0. So the fastest rate at 250 °C moved over a hundredfold on 17 of 75 faces. Both searches share their potentials and their rules for sites, and can miss the same path. These are calculated steps on ideal slabs, and no forecast of whether or where a film grows, even where the methods agree. A rule that we built on such steps called 22 of 50 published cases of selective deposition rightly (44%), where always saying “no selectivity” gets 25."], "members": [{"member": "AcOH [acetic acid]", "r²SCAN+rVV10": -0.74, "rev-vdW-DF2": -0.6, "optB88-vdW": -0.93, "HSE06-D3(BJ)": -0.8}, {"member": "Hacac [acetylacetone (enol)]", "r²SCAN+rVV10": -0.93, "rev-vdW-DF2": -0.77, "optB88-vdW": -1.11, "HSE06-D3(BJ)": -1.04}, {"member": "SiMe₂(NMe₂)₂ [bis(dimethylamino)dimethylsilane]", "r²SCAN+rVV10": -1.28, "rev-vdW-DF2": -1.05, "optB88-vdW": -1.44, "HSE06-D3(BJ)": -1.44}, {"member": "SiMe₃(NMe₂) [(dimethylamino)trimethylsilane]", "r²SCAN+rVV10": -0.87, "rev-vdW-DF2": -0.73, "optB88-vdW": -1.07, "HSE06-D3(BJ)": -0.97}, {"member": "hexyne [3-hexyne]", "r²SCAN+rVV10": -1.09, "rev-vdW-DF2": -0.93, "optB88-vdW": -1.32, "HSE06-D3(BJ)": -1.2}]}, {"quantity": "the energy of the fastest reaction's top on the layer with one molecule missing, from the reactants, in eV"}]}